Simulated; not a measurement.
{"property": "binding of a point defect to a dislocation", "host": "Mo", "host_structure": "bcc", "dislocation": "1/2⟨111⟩ screw dislocation", "burgers_vector": "1/2⟨111⟩, 2.71 Å long", "line": "⟨111⟩", "defect": "Au in place of Mo", "series": ["Substitutes for Mo, and its vacancy, at the 1/2⟨111⟩ screw dislocation in Mo, by defect", "Au in place of Mo at the dislocations of Mo, by dislocation", "Substitutional Au at the 1/2⟨111⟩ screw dislocation in bcc elements, by host"], "definition": "The defect's energy in the perfect crystal less that at its best place found at the core, each over the same cell without it, so that a positive value means attraction. The defect is defined by the atoms added and removed, and may take any shape.", "cell": "A periodic cell of 693 atoms, 8.1 Å long along the line, has two straight dislocations of opposite sign. Each lies 24 Å from the nearest other, and the cell was strained to cancel its mean normal stresses across the line, which leaves shear stresses of up to 0.2 GPa. One dislocation takes the defect.", "method": "Plane-wave PAW DFT in our DFT code, at 0 K, with no vibrations or spin–orbit coupling. Every run has a cutoff of 330 eV (the middle of its fade, and below the program's default for many elements) and Gaussian smearing of 0.25 eV. PBEsol relaxed the structures, at its own lattice. The values in r²SCAN and RPBE are single points on those, scaled to each one's own volume. Each supercell's energy follows our DFT code's search for lower electronic states, magnetic ones included. The reference is a perfect supercell of 216 atoms with the same length along the line. Forces are under 0.02 eV/Å, with the atoms over 11 Å across the line from the defect held, on a 1×1×2 k-mesh that is shifted by a quarter step. Half-shifted meshes of 2×2×6 and 3×3×8 in the two cells, run from the same moments with no new search, change PBEsol's binding by +0.03 eV, which is added to each method's value. They also decide between places within 0.08 eV.", "search": "At the core the learned potential PET-MAD made 23 relaxations, from unlike sites and from random leaps. DFT relaxed 4 structures: the lowest of those and some sites picked for their strain or bonding. The perfect crystal was searched likewise, with 1 in DFT.", "known_errors": "This kind of calculation narrowly missed its check against measurements. r²SCAN gave 9 of 13 bindings within a factor of 1.5 (median error 18%), while H in Al, N in Fe, O in Ta and Ag in Al were 36 to 70% too weak. Differences between like cases had 13 of 16 signs right, but a median error of 53%, where 50% was allowed. That covers only the hosts Al, Fe, Ni, Cu, Ag, Ta and W. In a test with embedded-atom potentials, this cell bound a vacancy 0% more strongly in W and 6% more strongly in Fe than a cell over twice as wide. In 5 DFT repeats, a line at least half as long again changed the binding by 0.015 eV (3%) on average. In 11 random cases, a search twice as wide and from another seed changed none by over 0.03 eV (3%). On nine bindings in Al, Cu, Mo and W, eight of them in smaller cells, r²SCAN in VASP differed by 0.012 eV (2%) on average, and by at most 0.035 eV (9%). On 27 in Al, Nb and Ta it differed by 0.029 eV (4%) on average, and most for Fe, whose moments differed too: by 0.12 eV (14%) in Ta, and by 0.23 eV in Nb, where our DFT code found no binding. In 58 tests of r²SCAN, PBEsol and RPBE on small cells, these settings gave forces within 0.5% of those at 600 eV with the default cores.", "binding_energy_eV": {"PBEsol": 1.05, "r²SCAN": 1.07, "RPBE": 1.02}, "agreement": "All find attraction. They span 0.05 eV, or 5% of their mean size.", "by_place": {"about": "PBEsol's binding at each unlike place that it relaxed, on the relaxations' mesh, plus the finer meshes' change of the best place's binding. So the other rows can be 0.1 eV off.", "columns": ["x from the core's middle (Å)", "y", "the clean site's volume (% over the crystal's)", "nearest atoms", "binding (eV)"], "rows": [[0.0, 1.6, 3.3, "12 Mo at 2.69–3.26 Å", 1.05], [-0.1, -3.0, 1.6, "12 Mo at 2.69–3.36 Å", 0.8], [0.0, 10.4, -0.2, "14 Mo at 2.74–3.22 Å", 0.15], [-12.9, -11.8, 0.1, "14 Mo at 2.77–3.11 Å", 0.04, "between the dislocations"]]}, "structures_in_PBEsol": {"about": "Of the main states. Atoms are given in Å from the guest, with z along the line, and at the core y normal to {110}. The crystal's nearest neighbours are 2.71 Å apart. A Löwdin charge depends on its basis, and suits only a comparison of the two places.", "clean_core": {"atoms_unlike_the_crystal's_by_common_neighbour_analysis_in_2.71_ang_of_line": {"other": 3}}, "at_the_core": {"ang_from_the_core's_middle": 1.6, "clean_site's_Voronoi_volume_percent_over_the_crystal's": 3.3, "nearest_atoms": "12 Mo at 2.69–3.26 Å", "ang_off_its_site": 0.06, "host_atoms_that_moved_over_0.3_bonds": 0, "Lowdin_charge_e": 0.58, "moment_added_to_the_cell_muB": 0.0, "atoms": ["Au 0.00 0.00 0.00", "Mo -2.67 -0.09 -0.36", "Mo 2.67 -0.09 0.34", "Mo 1.32 -2.28 0.88", "Mo -1.32 -2.28 -0.90", "Mo -0.10 -0.05 2.78", "Mo -1.36 2.15 1.13", "Mo 0.10 -0.06 -2.78", "Mo 1.36 2.15 -1.14", "Mo 1.25 2.11 1.59", "Mo -1.25 2.11 -1.60", "Mo -1.31 -2.34 1.83", "Mo 1.32 -2.34 -1.85", "Mo -2.66 -0.10 2.35", "Mo 2.67 -0.10 -2.37", "Mo 2.58 -0.09 3.07", "Mo -2.57 -0.09 -3.09"]}, "in_the_perfect_crystal": {"nearest_atoms": "14 Mo at 2.77–3.09 Å", "ang_off_its_site": 0.0, "host_atoms_that_moved_over_0.3_bonds": 0, "Lowdin_charge_e": 0.58, "moment_added_to_the_cell_muB": 0.0, "atoms": ["Au 0.00 0.00 0.00", "Mo 0.01 0.01 -2.77", "Mo 0.00 0.00 2.77", "Mo -1.31 -2.27 0.93", "Mo -2.62 0.00 -0.92", "Mo 1.31 2.27 -0.92", "Mo 2.62 0.00 0.93", "Mo 1.31 -2.27 -0.93", "Mo -1.31 2.28 0.93", "Mo 1.26 -2.18 1.79", "Mo -1.26 -2.18 -1.78", "Mo -1.26 2.18 -1.78", "Mo -2.52 0.00 1.79", "Mo 2.52 0.00 -1.79", "Mo 1.26 2.19 1.79"]}}, "run_times": ["PBEsol relaxation of the host alone in the dipole's cell, with a search for lower electronic states, in our DFT code (693 atoms): 229 s on one H100.", "a search of a defect's sites and shapes, with the learned potential PET-MAD, 2 runs (216 to 693 atoms): 58 to 63 s each on 16 vCPUs (Intel Xeon).", "PBEsol relaxation of the defect in the dipole's cell, with a search for lower electronic states, in our DFT code, 4 runs (693 atoms): 218 to 249 s each on one H200.", "PBEsol single point of the host alone in the dipole's cell, on a finer mesh, in our DFT code (693 atoms): 78 s on one H200.", "PBEsol single point of the defect in the dipole's cell, on a finer mesh, in our DFT code (693 atoms): 86 s on one H200.", "r²SCAN single point of the defect in the dipole's cell, with a search for lower electronic states, in our DFT code (693 atoms): 332 s on one H200.", "r²SCAN single point of the host alone in the dipole's cell, with a search for lower electronic states, in our DFT code (693 atoms): 332 s on one H200.", "RPBE single point of the defect in the dipole's cell, with a search for lower electronic states, in our DFT code (693 atoms): 204 s on one H200.", "RPBE single point of the host alone in the dipole's cell, with a search for lower electronic states, in our DFT code (693 atoms): 180 s on one H200.", "PBEsol relaxation of the host alone in the perfect supercell, with a search for lower electronic states, in our DFT code (216 atoms): 694 s on 16 vCPUs (AMD EPYC).", "PBEsol relaxation of the defect in the perfect supercell, with a search for lower electronic states, in our DFT code (216 atoms): 843 s on 16 vCPUs (AMD EPYC).", "PBEsol single point of the host alone in the perfect supercell, on a finer mesh, in our DFT code (216 atoms): 24 s on one H100.", "PBEsol single point of the defect in the perfect supercell, on a finer mesh, in our DFT code (216 atoms): 24 s on one H100.", "r²SCAN single point of the defect in the perfect supercell, with a search for lower electronic states, in our DFT code (216 atoms): 1,337 s on 16 vCPUs (AMD EPYC).", "r²SCAN single point of the host alone in the perfect supercell, with a search for lower electronic states, in our DFT code (216 atoms): 1,395 s on 16 vCPUs (AMD EPYC).", "RPBE single point of the defect in the perfect supercell, with a search for lower electronic states, in our DFT code (216 atoms): 724 s on 16 vCPUs (AMD EPYC).", "RPBE single point of the host alone in the perfect supercell, with a search for lower electronic states, in our DFT code (216 atoms): 748 s on 16 vCPUs (AMD EPYC)."]}